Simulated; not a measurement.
{"step": "C–H → H in one of that atom's back bonds", "site": "a dangling bond on C, backed by three Si", "place": "0.8 Å into the 4H-SiC from interface 2, the C face, (000-1), of 4H-SiC under SiO₂", "stack": "SiO₂ on the polar faces of 4H-SiC (model 3)", "series": ["H that leaves one passivated site, to end in a back bond (at H188, a dangling bond on C, backed by three Si) in a stack of SiO₂ on the polar faces of 4H-SiC (model 3), by the charge", "the step X–H → H in one of that atom's back bonds (X is the site's own atom), at the dangling bonds in a stack of SiO₂ on the polar faces of 4H-SiC (model 3)"], "model": "The clean cell has 280 atoms and is 11.1 × 11.1 Å in the plane. It repeats 15 Å of 4H-SiC and 12 Å of amorphous SiO₂, with no vacuum. In the plane the 4H-SiC has r²SCAN's lattice constant (a = 3.078 Å). The film is one small, fully bonded network of about 2.2 g/cm³, which stands in for the glass. Interface 1 has 11 Si–O bonds to the film, with one C adatom on a hollow between three Si (the H3 site). Interface 2 has six C–Si and three C–O bonds to the film. The cell is one of 48 networks that were annealed by switching bonds under a model of springs, with eight H atoms on chosen sorts of site. The learned potential PET-MAD relaxed the lowest, and r²SCAN chose among eight for a low energy, a clean gap, a small field in the channel and a usual density. The cell was aged until 47 anneals and pushes with PET-MAD proposed nothing that r²SCAN put 0.01 eV lower. r²SCAN then relaxed its atoms and its period. A real interface has many local structures, and this is only one.", "method": "Plane-wave PAW DFT, with waves that fade out about a cutoff of 510 eV and end at 561, the one k-point (¼, ¼, ¼) and 0.01 eV of Gaussian smearing. A model of springs sketched routes for this step, with its possible partners and the sides from which they meet. PET-MAD and another learned potential followed those, and proposed 3 routes. The meta-GGA r²SCAN took a single point at each one's top, and relaxed the ends of each, with all atoms free in a fixed lattice.", "no_result": "No barrier could be calculated, as no route that was tried had both two stable ends and a converged band.", "each_route_in_r²SCAN": ["Its end relaxed to the start's bonds, or most of the way.", "Its end relaxed to the start's bonds, or most of the way.", "Its end relaxed to the start's bonds, or most of the way."], "what_one_route's_ends_relaxed_to_in_r²SCAN": {"start": [{"atom": "H281", "bonds_angstrom": {"C14": 1.089}}, {"atom": "C14", "bonds_angstrom": {"H281": 1.089, "Si28": 1.855, "Si18": 1.855, "Si25": 1.859}, "bond_angles_degrees": [106.0, 107.7, 108.1, 110.9, 111.7, 112.1]}, {"atom": "Si25", "bonds_angstrom": {"C14": 1.859, "C13": 1.872, "C9": 1.892, "C40": 1.895}, "bond_angles_degrees": [106.7, 108.2, 110.0, 110.2, 110.8, 110.9]}], "end": [{"atom": "H281", "bonds_angstrom": {"C14": 1.089}}, {"atom": "C14", "bonds_angstrom": {"H281": 1.089, "Si28": 1.855, "Si18": 1.856, "Si25": 1.859}, "bond_angles_degrees": [105.8, 107.7, 108.2, 110.9, 111.7, 112.2]}, {"atom": "Si25", "bonds_angstrom": {"C14": 1.859, "C13": 1.872, "C9": 1.892, "C40": 1.895}, "bond_angles_degrees": [106.7, 108.2, 110.0, 110.2, 110.7, 110.9]}]}, "run_times": ["r²SCAN relaxation (280 atoms): 40 s on 16 vCPUs (AMD EPYC).", "r²SCAN single point with a search for lower states in the DFT code (280 atoms): 90 s on 16 vCPUs (AMD EPYC).", "sketches of the reaction's routes from a model of springs: 5 s on 2 vCPUs (Intel Xeon).", "searches for saddles and their ends with a learned potential, and not DFT (280 atoms): 7 s on one shared H100.", "search of the reaction's routes with the learned potential PET-MAD (280 atoms): 939 s on 16 vCPUs (AMD EPYC).", "r²SCAN single point, 3 runs (280 atoms): 50 to 60 s each on 16 vCPUs (Intel Xeon 6975P-C).", "r²SCAN relaxation of a reaction's end in the DFT code, 4 runs (280 atoms): 110 to 149 s each on 16 vCPUs (Intel Xeon)."]}